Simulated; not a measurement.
{"formula": "Y2RhGe3", "space_group": "Pmm2", "property": "Bader charges", "method": {"name": "r²SCAN, with Bader's analysis of the density", "program": "our DFT code", "known_error": "In our tests on over 100 crystals, our DFT code's and VASP's mean charges of an element differed by 0.01 e in the median, and by about 0.3 e at most, in perchlorates, where our DFT code's match a calculation with all the electrons."}, "notes": ["Sites are numbered by element in the order of the structure's list, and are given only where an element's atoms differ by 0.05 e or more.", "A Bader charge is not an oxidation state: in a salt it's usually smaller, and in an alloy it also counts how the atoms share the space.", "Our own script averages the atoms' charges, and gives any maximum of the density on a bond between two like atoms of a non-metal or metalloid to those atoms.", "Electrons between the atoms, as in an electride, count as an atom's unless the density has a maximum there."], "caution": "The crystal's structure or ground state is in some doubt; see the notes after the results.", "structure": {"cell": {"a": 3.969, "b": 4.329, "c": 7.157}, "sites": [["Y", "1a", 0, 0, 0], ["Y", "1b", 0, 0.5, 0.4861], ["Rh", "1c", 0.5, 0, 0.3149], ["Ge", "1c", 0.5, 0, 0.6494], ["Ge", "1d", 0.5, 0.5, 0.1647], ["Ge", "1d", 0.5, 0.5, 0.8227]], "relaxed_in": "r²SCAN", "starting_structure": "a guess, made by putting other elements into another crystal's structure, and relaxing or resizing it with learned potentials"}, "values": {"mean_charges_e": {"Y": 1.74, "Rh": -1.24, "Ge": -0.75}, "charges_of_unlike_sites_e": {"Ge1": -0.71, "Ge2": -0.65, "Ge3": -0.89}, "mean_basin_volumes_Å3": {"Y": 15.8, "Rh": 23.6, "Ge": 22.6}}, "ground_state": {"method": "r²SCAN", "program": "our DFT code", "energy_above_hull_meV_per_atom": 80, "magnetic_order": "none"}, "notes_on_the_results": {"notes": ["The remaining notes are on the crystal's structure and ground state.", "Another structure of this formula, one built by analogy in space group P6_3/mmc, lies 71 meV per atom below the crystal."]}, "run_times": {"this_property": ["Our DFT code, r²SCAN single point with Bader charges (6 atoms, 720 k-points): 41 s on 4 vCPUs (Intel Xeon)."]}}